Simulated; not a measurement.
{"series": "Local modes of C_i in monoclinic ZrO₂, by charge", "what_changes": "the charge", "about": "These values are gathered from the members' own records, and the series may have further members that aren't given here. A pair of members is compared in the methods that have both. The methods disagree on it if two put it in opposite orders, each by more than any stated margin, and it's otherwise too close to tell if one is within that margin. Signs are counted likewise. A percentage is null where the mean size is within the margin. Agreement between methods doesn't show that they're right.", "quantities": [{"quantity": "the harmonic wavenumber of the highest local vibrational mode of the defect's light atoms and their neighbours, in cm⁻¹", "methods_and_checks": ["Plane-wave PAW DFT in VASP, by finite displacements, in cells of 64 to 224 sites. Each method relaxes the defect itself, on one fixed lattice. A mode counts as local only outside the host's phonon bands, so a defect with none may still vibrate faster than one whose mode lies in a gap between them. Another method's value is for the mode that is highest in r²SCAN, though it may not be that method's own highest. It's r²SCAN's value times their ratio, which may be from a smaller cell or fewer k-points. A small v is a vacancy. For modes of heavier atoms, r²SCAN passed a check against 45 measured lines in semiconductors, with none in an oxide. It found no mode for one. Its harmonic values of the rest were 2.0% off on average and 9% at worst, and its changes between defects in one host were 8% off, with the right sign in 269 of the 270 that were over 3%. HSE06 was about 2% off, and PBEsol and RPBE 3 to 4% too low."], "members": [{"member": "+2", "note": "In r²SCAN it lies 59% above the host's phonon bands. The light atom with the largest share is C (63%), which is nearest to O at 1.31 Å and O at 1.32 Å.", "r²SCAN": 1282.0, "HSE06": 1333.0, "PBEsol": 1254.0, "RPBE": 1249.0}, {"member": "+4", "note": "In r²SCAN it lies 88% above the host's phonon bands. The light atom with the largest share is C (74%), which is nearest to O at 1.28 Å and O at 1.28 Å. Its form may be metastable in r²SCAN.", "r²SCAN": 1514.0, "HSE06": 1563.0, "PBEsol": 1491.0, "RPBE": 1479.0}], "agreement": {"margin": 10.0, "all methods": {"on_each_member's_sign": {"agree": 2, "disagree": 0}, "on_each_pair's_order": {"agree": 1, "disagree": 0}}, "HSE06 against r²SCAN": {"on_each_member's_sign": {"agree": 2, "disagree": 0}, "on_each_pair's_order": {"agree": 1, "disagree": 0}, "mean_difference": 50.0, "mean_absolute_difference_as_percent_of_the_mean_size": 3.6, "mean_absolute_difference_in_changes_between_members_as_percent_of_their_mean_size": 0.9}, "PBEsol against r²SCAN": {"on_each_member's_sign": {"agree": 2, "disagree": 0}, "on_each_pair's_order": {"agree": 1, "disagree": 0}, "mean_difference": -25.5, "mean_absolute_difference_as_percent_of_the_mean_size": 1.8, "mean_absolute_difference_in_changes_between_members_as_percent_of_their_mean_size": 2.2}, "RPBE against r²SCAN": {"on_each_member's_sign": {"agree": 2, "disagree": 0}, "on_each_pair's_order": {"agree": 1, "disagree": 0}, "mean_difference": -34.0, "mean_absolute_difference_as_percent_of_the_mean_size": 2.4, "mean_absolute_difference_in_changes_between_members_as_percent_of_their_mean_size": 0.9}}}]}